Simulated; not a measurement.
{"title": "Ordered monolayers of R–SH (R = octyl) on bare β-Mo₂N(001)", "method": "Plane-wave PAW DFT in VASP 6.6.1, at 0 K with no vibrations. rev-vdW-DF2 relaxed the structures, and r²SCAN+rVV10, optB88-vdW and BEEF-vdW are single points on those. The three vdW-DFs use VASP's recommended PAW datasets at 500 eV, and r²SCAN+rVV10 harder ones at 600 eV. The single points have real-space projectors, a dipole correction and on a metal a finer mesh of k-points than the relaxations. Smearing is Gaussian, of 0.15 eV on a metal and otherwise 0.03, and energies are extrapolated to none. At each density, rigid molecules with extended chains were packed from random starts, the learned potential PET-MAD-S with D3 relaxed and varied the best of those, and DFT relaxed the lowest few. The free molecule is the lowest of up to four conformers, with its chain extended.", "known_errors": "This kind of calculation missed our marks against measured monolayers, each of which was compared at its measured density, or else at the one with the lowest energy per molecule. For 33 layers the change of work function was off by 0.5 to 0.6 eV (69 to 87%, by the functional), mostly too negative, which is about as poor as guessing one value. Only 8 of those were measured from a clean face, and there rev-vdW-DF2 was off by 0.4 eV (56%). The tilts of 22 were off by 23° (109%), mostly too large. The thicknesses of 13 were off by 18%, and the densities of 18 by 19%, both mostly too small. The energies are unchecked. A second, harder search of 55 random layers found a packing over 0.1 eV lower for 3 of them, by up to 0.3 eV (16%). It moved their changes of work function, which depend strongly on the packing, by about 0.14 eV (12%) on average, and by up to 1.6 eV. Finer k-points moved 16 layers' energies by at most 0.02 eV (0.3% on average). The layer is a perfect crystal with at most three molecules in its cell, on a flat face. So small a cell can space the heads unevenly, which overstates a layer's crowding. A real layer has disordered chains, domains and pinholes, and may rebuild the face, as thiolates do on Cu, Ag and Au by binding adatoms. The search started from the stated form of the head, with acidic protons free to move, so another form may be lower. No barrier to forming the layer, or to its falling apart, was calculated. The energies leave out the entropy that a gas loses on binding, and any solvent, so they don't by themselves say which density forms. ", "face": {"name": "bare β-Mo₂N(001)", "made": "The slab was cut from the bulk crystal, with 4 atomic layers. The lowest 2 are held at the bulk's places. The best arrangements from annealing with the learned potential PET-MAD-S were at most 0.01 eV lower in DFT. It keeps the lattice constants of r²SCAN+rVV10, and was relaxed again in each layer's own cell.", "caveat": "In r²SCAN+rVV10 this slab is slightly lower with weak magnetic moments, which may be an artefact of the functional. The values here are with no spin.", "known_error": "The values are for the face as it was prepared, unless a doubt says otherwise. "}, "molecule": {"formula": "C₈H₁₈S", "smiles": "SCCCCCCCC", "R": "octyl"}, "equation": "R–SH → RS* + ½ H₂", "notation": "* marks what is on the face, and a negative energy is downhill from the clean face and the gas. A tilt is from the face's normal, and the thickness runs from the clean face's highest atom to each molecule's highest, both other than H, and is averaged over the cell's molecules. The change of work function is that of the vacuum level over the face, against that under the slab.", "layers": [{"molecules_per_nm²": 5.54, "area_per_molecule_Å²": 18.0, "molecules_in_the_cell": 1, "k_points": "10×10", "energy_per_area_in_rev-vdW-DF2_eV_per_nm²": -14.2, "work_function_of_the_clean_slab_eV": {"rev-vdW-DF2": 4.14, "r²SCAN+rVV10": 3.81, "optB88-vdW": 4.15, "BEEF-vdW": 4.06}, "tilt_of_each_tail_degrees": [22], "thickness_Å": 11.2, "gauche_bonds_within_the_cell's_tails": 0, "each_molecule's_bonds_to_the_face_Å": ["S–Mo 2.50, S–Mo 2.59, S–Mo 2.80"], "packings_relaxed_with_the_potential": 50, "DFT's_other_packings_above_it_eV_per_molecule": [0.04, 0.07]}, {"molecules_per_nm²": 3.69, "area_per_molecule_Å²": 27.1, "molecules_in_the_cell": 2, "k_points": "5×7", "energy_per_area_in_rev-vdW-DF2_eV_per_nm²": -10.2, "work_function_of_the_clean_slab_eV": {"rev-vdW-DF2": 4.13, "r²SCAN+rVV10": 3.8, "optB88-vdW": 4.15, "BEEF-vdW": 4.06}, "tilt_of_each_tail_degrees": [49, 50], "thickness_Å": 8.6, "gauche_bonds_within_the_cell's_tails": 0, "each_molecule's_bonds_to_the_face_Å": ["S–Mo 2.50, S–Mo 2.56"], "packings_relaxed_with_the_potential": 80, "DFT's_other_packings_above_it_eV_per_molecule": [0.09, 0.1]}], "between_the_densities": {"molecules_per_nm²_with_the_lowest_energy_per_molecule": {"rev-vdW-DF2": 3.69, "r²SCAN+rVV10": 3.69, "optB88-vdW": 3.69, "BEEF-vdW": 3.69}, "one_density_is_within_0.05_eV_of_the_lowest_in_every_method": true, "energy_of_each_added_molecule_eV": {"from 3.69 to 5.54 per nm²": {"rev-vdW-DF2": -2.2, "r²SCAN+rVV10": -2.4, "optB88-vdW": -2.5, "BEEF-vdW": -1.4}}, "note": "An added molecule's energy is a small difference between two layers, which magnifies their errors several times."}, "structure_of_one_layer": {"molecules_per_nm²": 5.54, "cell_Å": [[3.004, -3.004, 0.0], [3.004, 3.004, 0.0], [0.0, 0.0, 36.0]], "atoms_Å": ["Mo 3.00 0.00 1.00 held", "N 1.50 -1.50 1.11 held", "Mo 0.00 0.00 1.22 held", "Mo 1.50 1.50 2.97 held", "N 3.00 0.00 3.09 held", "Mo 1.50 -1.50 3.20 held", "Mo 3.00 -3.01 5.19", "N 1.50 1.50 5.12", "Mo 2.97 -0.04 5.24", "Mo 1.53 -1.49 6.95", "N -0.19 -0.18 7.29", "Mo 1.33 1.28 7.16", "S 2.62 -0.24 8.81", "C 1.66 -0.64 10.36", "C 1.88 0.38 11.46", "C 1.02 0.08 12.70", "C 1.23 1.08 13.84", "C 0.35 0.79 15.06", "C 0.57 1.76 16.22", "C -0.32 1.46 17.43", "C -0.11 2.41 18.61", "H 1.96 -1.66 10.66", "H 0.60 -0.68 10.05", "H 1.64 1.39 11.08", "H 2.95 0.40 11.75", "H 1.24 -0.94 13.06", "H -0.05 0.08 12.40", "H 1.03 2.10 13.48", "H 2.29 1.06 14.15", "H -0.72 0.82 14.76", "H 0.53 -0.25 15.41", "H 1.63 1.72 16.53", "H 0.38 2.79 15.88", "H -0.14 0.42 17.76", "H -1.38 1.49 17.11", "H -0.30 3.46 18.31", "H -0.80 2.17 19.44", "H 0.92 2.35 18.99"]}, "run_times": ["rev-vdW-DF2 relaxation of a molecule in VASP, with the learned potential PET-MAD-S choosing the steps, 2 runs (27 atoms): 268 to 273 s each on 32 vCPUs (AMD EPYC).", "single points of a molecule in VASP, in rev-vdW-DF2, optB88-vdW, BEEF-vdW (27 atoms): 271 s on 32 vCPUs (AMD EPYC).", "single points of a molecule in VASP, in r²SCAN+rVV10 (27 atoms): 659 s on 32 vCPUs (AMD EPYC).", "rev-vdW-DF2 relaxation of a molecule in VASP, with the learned potential PET-MAD-S choosing the steps (2 atoms): 160 s on 8 vCPUs (AMD EPYC).", "single points of a molecule in VASP, in rev-vdW-DF2, optB88-vdW, BEEF-vdW (2 atoms): 206 s on 8 vCPUs (AMD EPYC).", "single points of a molecule in VASP, in r²SCAN+rVV10 (2 atoms): 183 s on 8 vCPUs (AMD EPYC).", "search over packings with the learned potential PET-MAD-S and D3 (38 atoms): 111 s on 16 vCPUs (AMD EPYC).", "rev-vdW-DF2 relaxation in VASP, with the learned potential PET-MAD-S choosing the steps, 7 runs (12 to 38 atoms): 596 to 4,258 s each on 16 vCPUs (AMD EPYC).", "single points in VASP, in rev-vdW-DF2, optB88-vdW, BEEF-vdW, 3 runs (12 to 38 atoms): 714 to 4,224 s each on 16 vCPUs (AMD EPYC).", "single points in VASP, in r²SCAN+rVV10, 4 runs (12 to 88 atoms): 1,793 to 6,031 s each on 32 vCPUs (AMD EPYC, Intel Xeon).", "single points in VASP, in rev-vdW-DF2, with spin (38 atoms): 460 s on 16 vCPUs (Intel Xeon).", "search over packings with the learned potential PET-MAD-S and D3 (88 atoms): 809 s on 32 vCPUs (AMD EPYC).", "rev-vdW-DF2 relaxation in VASP, with the learned potential PET-MAD-S choosing the steps, 3 runs (88 atoms): 2,997 to 9,574 s each on 32 vCPUs (AMD EPYC, Intel Xeon).", "single points in VASP, in rev-vdW-DF2, optB88-vdW, BEEF-vdW (88 atoms): 3,249 s on 32 vCPUs (Intel Xeon).", "single points in VASP, in rev-vdW-DF2, with spin (88 atoms): 2,175 s on 32 vCPUs (AMD EPYC)."]}